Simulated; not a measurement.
{"formula": "Fr2ScBr5", "space_group": "P4/mmm", "property": "relaxed structure and formation energy", "method": {"name": "r²SCAN+rVV10", "program": "dft", "known_error": "On compounds with a large volume per atom in our tests, it missed measured formation enthalpies by 0.06 eV per atom and volumes by 1.7% on average."}, "notes": ["A learned potential took the relaxation's first steps, and DFT finished it. No distortion of lower symmetry was looked for, except any that an order of spins or orbitals brings, so the crystal may be unstable against one.", "The values with spin–orbit coupling rest on a further run, with no atom moved. All the others leave it out.", "The hull is built from a list of measured and predicted phases of these elements, in the same method. Most of those were relaxed by a learned potential and then loosely by DFT, which in a few left the potential's cell as it was.", "A label such as Br1 counts that element's sites, in the structure's order.", "Our list of phases has no other structure of this formula, so none was compared.", "Nearly all the compounds of Fr from which the hull is built are copies of like elements' compounds, so a missing competing phase is likelier than usual.", "Francium has no stable isotope, so this crystal is radioactive.", "The gap of a halide in r²SCAN+rVV10 is typically 25 to 35% too narrow, by our tests."], "values": {"formation_energy_eV_per_atom": -2.014, "energy_above_hull_meV_per_atom": 36, "band_gap_eV": 3.11, "gap_is_direct": false, "least_direct_gap_eV": 3.17, "density_g_per_cm3": 4.6, "volume_Å3_per_atom": 40.23, "magnetic_order": "none", "formation_energy_with_spin_orbit_eV_per_atom": -2.011, "band_gap_with_spin_orbit_eV": 3.07, "least_direct_gap_with_spin_orbit_eV": 3.15, "dimensions_of_bonding": 3, "is_polar": false, "nearest_neighbours_Å": {"Sc–Br": 2.63, "Fr–Br": 3.83}, "neighbours": {"Fr": "10 Br (8 at 3.83 and 2 at 3.88 Å)", "Sc": "6 Br (4 at 2.63 and 2 at 2.67 Å) [ScBr₆ octahedron]", "Br1": "2 Sc at 2.67 Å (180° apart) and 4 Fr at 3.88 Å", "Br2": "1 Sc at 2.63 Å and 4 Fr at 3.83 Å"}, "lowest_mixture_of_other_formulas": [{"formula": "Fr3Sc2Br9", "space_group": "P6_3/mmc", "share_of_atoms": 0.875, "formation_energy_eV_per_atom": -2.058, "structure_is_by_analogy": true}, {"formula": "FrBr", "space_group": "Pm-3m", "share_of_atoms": 0.125, "formation_energy_eV_per_atom": -1.992, "structure_is_by_analogy": true}], "energy_above_that_mixture_meV_per_atom": 36}, "structure": {"cell": {"a": 7.763, "c": 5.34}, "sites": [["Fr", "2e", 0, 0.5, 0.5], ["Sc", "1a", 0, 0, 0], ["Br", "1b", 0, 0, 0.5], ["Br", "4j", 0.2394, 0.2394, 0]], "relaxed_in": "r²SCAN+rVV10", "before_relaxation": {"source": "a guess, made by putting other elements into another crystal's structure, with its cell estimated from like compounds, by learned potentials and a fit to DFT's volumes", "space_group": "P4/mmm", "cell": {"a": 7.97, "c": 5.368}, "sites": [["Fr", "2e", 0, 0.5, 0.5], ["Sc", "1a", 0, 0, 0], ["Br", "1b", 0, 0, 0.5], ["Br", "4j", 0.2369, 0.2369, 0]]}}, "notes_on_the_results": {"notes": ["Through its 6 Br, Sc shares corners with 2 Sc (Sc–Br–Sc 180°). That count leaves out Fr.", "The formation energy is relative to bcc Fr (a calculated form, as the solid has never been made), hcp Sc (ferromagnetic in r²SCAN+rVV10, unlike the real metal; the moments lower that metal by about 40 meV per Sc atom) and solid Br₂.", "The relaxed crystal is itself among the listed phases, one built by analogy with a form of Cs₂ScBr₅.", "No moments survive from a start with parallel spins.", "The band gap is indirect, from Z to X. The least direct gap lies at Γ."]}, "run_times": {"relaxation_and_ground_state": ["The learned potential PET-MAD, first guess at the structure, which DFT may not use (8 atoms): 13 s on 4 vCPUs (AMD EPYC).", "r²SCAN+rVV10 single point, 2 runs (8 atoms, 24 k-points): 18 s and 45 s (spin-polarised) on 4 vCPUs (Intel Xeon).", "r²SCAN+rVV10 relaxation (8 atoms, 24 k-points, 6 steps): 98 s on 4 vCPUs (Intel Xeon).", "r²SCAN+rVV10 relaxation (8 atoms, 175 k-points, 2 steps): 16 s on 16 vCPUs (Intel Xeon).", "r²SCAN+rVV10 single point with band energies, 2 runs (8 atoms, 45 k-points): 27 s (bands at 16 k-points) and 30 s (bands at 40 k-points) on 4 vCPUs (Intel Xeon).", "r²SCAN+rVV10+SOC single point with band energies (8 atoms, 24 k-points, bands at 10 k-points): 16 s on 16 vCPUs (AMD EPYC).", "Together these used 24 vCPU-minutes."]}}